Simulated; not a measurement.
{"material": "P4₁2₁2 Ti₅Si₄(001) on I-42d CuBS₂(103)", "family": "metals on semiconductors and insulators", "design": {"substrate": "CuBS2", "film": "Ti5Si4", "fit": 1}, "method": "One abrupt interface between two stoichiometric slabs in vacuum, at 0 K, with the film strained to the substrate. Indices are on the axes of each space group's standard setting. Each crystal was relaxed beforehand in r²SCAN+rVV10 in VASP. The learned potential PET-MAD ranked its faces and endings, and with D3 chose the arrangement, and but for magnetic metals and some other magnets set the film's thinning and inner displacements and each slab's far face, which DFT holds as they are. r²SCAN+rVV10 in our DFT code (PAW, 480 eV, dipole correction) relaxed up to 6 Å on each side of the interface, and the same atoms of each slab alone, for up to three pairs of endings. The values are those of the pair with the highest work of separation less the cost of its two cuts, which is the potential's less what the bare slabs gain in DFT. Band edges are those of the unstrained bulk crystals in HSE06, plus any spin–orbit shift from r²SCAN in VASP, lined up by the atoms' potentials in each slab's middle, and followed to the interface along any field there.", "check_against_measurements": {"summary": "The barriers were compared with published measurements on 249 pairs, whatever face was measured and with a pair's two barriers related by its measured gap, and were 0.45 eV off for electrons and 0.53 for holes (root mean square), with the largest misses on wide gaps. Their differences between two substrates under one metal beat predicting none, though for electrons only narrowly without the gaps of over 5 eV, but those between two metals on one substrate didn't: they were 0.44 eV off against 0.38, though 70% of those measured at 0.2 eV or more had the right sign. The works were compared with those of 62 pairs, mostly from liquid drops on ceramics or glass and then raised by 28% (the median by which the solid metals' calculated surface energies exceed their liquids' measured surface tensions), and were 0.76 J/m² too high on average, most of all on nitrides, SiC and diamond, and their differences were worse than predicting none (1.04 against 0.54 J/m²). The dipole is unchecked. Where two metals' barriers were calculated to differ by 0.65 eV or more, the measured difference was typically a third of that, so a ranking of metals is the calculation's, and may not hold in real contacts. The 25 electron barriers that were calculated at 0.6 eV or less, with 1.5 eV or more for holes, were 0.5 eV too low on average. About a fifth of the library was added after this comparison: most of its magnets, ordered alloys and semimetals, every crystal of over 24 atoms, and those with Pr, Nd or a noble gas. Eleven electron barriers with those metals, seven of them Cr's, were then 0.77 eV off, or 0.43 without Cr on BN, which was 2.2 eV too low. Three more were stopped unfinished.", "properties": {"electron barrier": {"bar": "missed, with an error in a change of substrate of 0.63 eV, against a bar of 0.40 and 1.31 for predicting no change", "least_change_taken_as_resolved": "0.65 eV"}, "hole barrier": {"bar": "missed, with an error in a change of substrate of 0.80 eV, against a bar of 0.40 and 1.71 for predicting no change", "least_change_taken_as_resolved": "0.8 eV"}}, "failed": {"a barrier's change between two metals on one substrate": "an error of 0.44 eV, against a bar of 0.40 and 0.38 for predicting no change", "work of separation": "an error in a change of 1.04 J/m², against a bar of 0.45 and 0.54 for predicting no change"}}, "known_limit": "Against measurements of liquid metals on crystals with a gap, this method's works of separation did worse than predicting no change. They are those of ideal, clean faces, and can be many times the measured ones, above all on diamond, SiC and nitrides. Our DFT code often warns that a k-mesh, which is shifted off Γ, lacks the crystal's symmetry. For 107 bulk crystals with that warning, the HSE06 gaps were within 0.1 eV of VASP's. Its effect on the slabs is untested.", "warnings": ["Only those faces of Ti₅Si₄ that have small cells were tried, so it may have one of lower energy.", "Nothing tests how far the two crystals would react in time, or whether this interface could be grown. Other faces, endings or oxygen contents can give very different values."], "caution": "Some of these results are doubtful; see the notes after them.", "substrate": {"formula": "CuBS2", "space_group": "I-42d", "lattice_lengths_A": [4.974, 4.974, 9.012], "face": "(103)", "cells_in_the_ending": 1, "outer_planes_before_relaxing": "Cu, S at 0.3 Å, CuS at 0.7 Å, B at 1.3 Å", "on_the_relaxed_bare_face": "each element's outermost atom lies at a depth of 0.0 Å for S, 0.3 Å for Cu and 1.5 Å for B", "hse06_gap_eV": 2.74, "r2scan_rvv10_gap_without_spin_orbit_coupling_eV": 1.91, "spin_orbit_coupling_included": true, "bare_ionisation_energy_eV": 6.07, "bare_electron_affinity_eV": 3.34}, "film": {"formula": "Ti5Si4", "space_group": "P4_12_12", "lattice_lengths_A": [6.679, 6.679, 12.144], "face": "(001)", "cells_in_the_ending": 1, "outer_planes_before_relaxing": "Ti, Ti at 0.4 Å, Si₂ at 0.9 Å, Ti₂ at 1.5 Å", "on_the_relaxed_bare_face": "each element's outermost atom lies at a depth of 0.0 Å for Ti and 0.5 Å for Si", "note": "The lattice lengths are the unstrained crystal's, and the bare levels the strained film's.", "bare_work_function_eV": 3.54}, "fit": "3 cells of Ti₅Si₄(001) on 3 of CuBS₂(103), with [110] along [3-1-1], in 130.1 Å² and 276 atoms; the film is strained by +1.7% and −4.4% in the plane and +0.9% along its normal", "values": {"electron_barrier_eV": 1.2, "hole_barrier_eV": 1.54, "work_of_separation_J_per_m2": 1.98, "shortest_distance_across_A": 2.24, "interface_dipole_eV": -0.99}, "standard_errors": {}, "definitions": {"electron_barrier_eV": "The substrate's conduction edge less the Fermi level.", "hole_barrier_eV": "The Fermi level less the substrate's valence edge.", "work_of_separation_J_per_m2": "The energy to part the interface into two relaxed slabs, with the film still strained.", "shortest_distance_across_A": "The shortest distance between an atom of the substrate and one of the film.", "interface_dipole_eV": "How far joining raises the film's levels against the substrate's, from where a common vacuum level puts them."}, "search": ["the learned potential PET-MAD, with D3's dispersion, relaxed 96 placings of 6 pairs of endings, and has a work of separation of 2.22 J/m² for this one", "CuBS₂ ends, before relaxing and in one cell of its face, in Cu, S at 0.3 Å, CuS at 0.7 Å, B at 1.3 Å", "Ti₅Si₄ ends, before relaxing and in one cell of its face, in Ti, Ti at 0.4 Å, Si₂ at 0.9 Å, Ti₂ at 1.5 Å", "Ti₅Si₄ is chiral, and the search may have laid it in either hand"], "other_endings": ["in the same DFT with Ti₅Si₄ ending in Si, Ti at 0.4 Å, Ti at 0.8 Å, Ti at 1.2 Å (the cut goes through a plane of Si₂, and leaves it partly filled, with Si), which ranks 0.24 J/m² behind: electron barrier 1.37 eV, hole barrier 1.36 eV, dipole −0.67 eV and work of separation 1.93 J/m², with a bare work function of 4.04 eV for Ti₅Si₄ and Si–B nearest across (its joined cell's furthest atom, of Cu, moved 2.05 Å; less sure, for a rearranged joined cell and the start of a reaction or of mixing)", "in the same DFT with Ti₅Si₄ ending in Ti, Si₂ at 0.5 Å, Ti₂ at 1.1 Å, Si₂ at 1.8 Å, which ranks 0.44 J/m² behind: electron barrier 1.08 eV, hole barrier 1.66 eV, dipole +0.04 eV and work of separation 1.59 J/m², with a bare work function of 4.45 eV for Ti₅Si₄ and Si–S nearest across (its joined cell's furthest atom, of Cu, moved 3.24 Å; less sure, for a rearranged joined cell and the start of a reaction or of mixing)"], "bonding": "shortest distance across 2.24 Å (Ti–B, the film's atom first); contacts within 1.17 times their covalent radii and 0.7 Å of both atoms' shortest: Ti–B 1.5 per nm² at 2.24–2.73 Å, Si–Cu 4.6 per nm² at 2.32–2.78 Å, Ti–S 13.1 per nm² at 2.34–3.10 Å, Ti–Cu 11.5 per nm² at 2.47–2.95 Å", "structure": {"cell_A": [[2.487, 8.717, 0.0], [-14.923, 0.0, 0.0], [0.0, 0.0, 43.2]], "symbols": "S B S B S Cu S Cu S B S B S Cu S Cu S B S B S Cu S Cu S B S B S Cu S Cu S B S B S Cu S Cu S B S B S Cu S Cu S B S B S Cu S Cu S B S B S Cu S Cu S B S B S Cu S Cu S B S B S Cu S Cu S B S B S Cu S Cu S B S B S Cu S Cu S B S B S Cu S Cu S B S B S Cu S Cu S B S B S Cu S Cu S B S B S Cu S Cu S B S B S Cu S Cu S B S B S Cu S Cu S B S B S Cu S Cu S B S B S Cu S Cu S B S B S Cu S Cu Ti Si Si Ti Ti Si Si Ti Ti Ti Si Si Ti Ti Si Si Ti Ti Ti Si Si Ti Ti Si Si Ti Ti Ti Si Si Ti Ti Si Si Ti Ti Ti Si Si Ti Ti Si Si Ti Ti Ti Si Si Ti Ti Si Si Ti Ti Ti Si Si Ti Ti Si Si Ti Ti Ti Si Si Ti Ti Si Si Ti Ti Ti Si Si Ti Ti Si Si Ti Ti Ti Si Si Ti Ti Si Si Ti Ti Ti Si Si Ti Ti Si Si Ti Ti Ti Si Si Ti Ti Si Si Ti Ti", "substrate_atoms": 168, "positions_from_the_learned_potential_A": [[-8.73, 3.01, 6.54], [-9.53, 1.85, 7.55], [-9.0, 0.05, 7.34], [-7.23, 7.38, 8.37], [-11.2, 5.82, 8.25], [-7.58, 3.89, 8.27], [-5.93, 2.27, 8.78], [-7.52, 0.67, 9.03], [-8.8, 7.5, 9.26], [-9.96, 5.95, 9.73], [-8.95, 4.37, 10.03], [-9.98, 2.75, 10.4], [-8.72, 1.32, 10.83], [-7.46, 8.13, 10.96], [-10.93, 6.48, 11.34], [-7.48, 4.86, 11.66], [-6.23, 3.0, 11.86], [-7.46, 1.57, 12.3], [-8.97, 8.64, 12.62], [-9.95, 6.99, 12.94], [-8.71, 5.57, 13.4], [-9.95, 3.69, 13.58], [-8.44, 2.05, 13.9], [-9.95, 0.4, 14.23], [-11.19, 7.25, 14.41], [-7.46, 5.82, 14.87], [-6.48, 4.18, 15.19], [-7.46, 2.53, 15.51], [-6.22, 1.11, 15.97], [-9.95, 7.95, 16.15], [-8.44, 6.31, 16.48], [-9.95, 4.66, 16.8], [-8.71, 2.79, 16.98], [-9.95, 1.37, 17.44], [-11.46, 8.43, 17.76], [-7.46, 6.79, 18.08], [-11.19, 5.37, 18.54], [-7.46, 3.49, 18.73], [-5.93, 1.88, 19.04], [-7.39, 0.19, 19.27], [-8.71, 7.04, 19.56], [-9.96, 5.63, 19.99], [-8.98, 3.98, 20.34], [-9.93, 2.32, 20.62], [-8.69, 0.89, 20.95], [-7.46, 7.79, 21.31], [-10.93, 6.12, 21.62], [-7.4, 4.43, 21.9], [-6.19, 2.58, 22.08], [-7.46, 1.13, 22.39], [-8.92, 8.14, 22.97], [-9.81, 6.44, 23.07], [-8.64, 5.01, 23.66], [-9.78, 3.06, 23.98], [-8.28, 1.36, 24.04], [-6.54, 7.87, 24.28], [-3.76, 3.01, 6.54], [-4.56, 1.85, 7.55], [-4.02, 0.05, 7.34], [-2.25, 7.38, 8.37], [-6.23, 5.82, 8.25], [-2.6, 3.89, 8.27], [-0.95, 2.27, 8.78], [-2.55, 0.67, 9.03], [-3.83, 7.5, 9.26], [-4.99, 5.95, 9.73], [-3.97, 4.37, 10.03], [-5.0, 2.75, 10.4], [-3.74, 1.32, 10.83], [-2.48, 8.13, 10.96], [-5.96, 6.48, 11.34], [-2.5, 4.86, 11.66], [-1.25, 3.0, 11.86], [-2.49, 1.57, 12.3], [-3.99, 8.64, 12.62], [-4.97, 6.99, 12.94], [-3.73, 5.57, 13.4], [-4.97, 3.69, 13.58], [-3.47, 2.05, 13.9], [-4.97, 0.4, 14.23], [-6.22, 7.25, 14.41], [-2.49, 5.82, 14.87], [-1.51, 4.18, 15.19], [-2.49, 2.53, 15.51], [-1.24, 1.11, 15.97], [-4.97, 7.95, 16.15], [-3.47, 6.31, 16.48], [-4.97, 4.66, 16.8], [-3.73, 2.79, 16.98], [-4.97, 1.37, 17.44], [-6.48, 8.43, 17.76], [-2.49, 6.79, 18.08], [-6.22, 5.37, 18.54], [-2.49, 3.49, 18.73], [-0.99, 1.84, 19.04], [-2.46, 0.16, 19.34], [-3.72, 7.04, 19.55], [-4.98, 5.64, 19.98], [-3.96, 4.02, 20.39], [-4.93, 2.36, 20.62], [-3.72, 0.9, 21.04], [-2.44, 7.72, 21.28], [-5.98, 6.13, 21.56], [-2.62, 4.6, 22.19], [-1.39, 2.64, 22.12], [-2.58, 1.17, 22.55], [-3.96, 8.22, 22.8], [-5.14, 6.71, 23.15], [-3.93, 5.45, 23.94], [-5.17, 3.4, 23.99], [-3.7, 1.55, 24.12], [-1.93, 6.82, 24.04], [-13.71, 3.01, 6.54], [0.41, 1.85, 7.55], [-13.97, 0.05, 7.34], [-12.2, 7.38, 8.37], [-1.26, 5.82, 8.25], [-12.55, 3.89, 8.27], [-10.9, 2.27, 8.78], [-12.49, 0.67, 9.03], [1.14, 7.5, 9.26], [-0.01, 5.95, 9.73], [1.0, 4.37, 10.03], [-0.03, 2.75, 10.4], [-13.69, 1.32, 10.83], [-12.43, 8.13, 10.96], [-0.98, 6.48, 11.34], [-12.45, 4.86, 11.66], [-11.2, 3.0, 11.86], [-12.44, 1.57, 12.3], [0.98, 8.64, 12.62], [-0.0, 6.99, 12.94], [1.24, 5.57, 13.4], [0.0, 3.69, 13.58], [-13.42, 2.05, 13.9], [0.0, 0.4, 14.23], [-1.24, 7.25, 14.41], [-12.44, 5.82, 14.87], [-11.46, 4.18, 15.19], [-12.44, 2.53, 15.51], [-11.19, 1.11, 15.97], [-0.0, 7.95, 16.15], [1.51, 6.31, 16.48], [0.0, 4.66, 16.8], [-13.68, 2.79, 16.98], [-0.0, 1.37, 17.44], [-1.51, 8.43, 17.76], [-12.44, 6.79, 18.08], [-1.24, 5.37, 18.54], [-12.44, 3.49, 18.73], [-10.95, 1.85, 19.05], [-12.44, 0.19, 19.36], [1.26, 7.02, 19.6], [-0.0, 5.62, 20.0], [0.98, 3.96, 20.4], [-0.04, 2.31, 20.64], [-13.69, 0.88, 21.11], [-12.47, 7.76, 21.39], [-0.95, 6.13, 21.65], [-12.22, 4.47, 22.23], [-11.13, 2.5, 22.21], [-12.47, 1.12, 22.59], [0.98, 8.37, 23.07], [0.01, 6.74, 23.2], [1.26, 5.43, 23.86], [0.59, 3.52, 22.74], [-13.39, 1.85, 24.16], [-11.66, 7.44, 25.49], [-8.56, 1.75, 36.59], [-6.8, 8.02, 36.66], [-13.67, 1.25, 36.31], [-4.45, 7.59, 35.87], [-11.44, 0.28, 35.82], [-10.44, 2.35, 35.07], [-10.03, 6.94, 35.01], [-7.35, 6.14, 34.74], [-9.01, 0.26, 34.25], [-8.18, 3.07, 33.82], [-10.96, 3.99, 33.49], [-8.78, 8.05, 33.37], [-11.05, 1.63, 32.71], [-6.53, 0.17, 32.65], [-13.47, 2.02, 32.16], [-8.68, 1.36, 31.97], [-6.95, 7.49, 31.61], [-9.76, 3.64, 31.21], [-10.11, 8.51, 30.79], [-11.85, 2.4, 30.44], [-7.53, 0.12, 30.25], [0.64, 2.64, 29.77], [-9.74, 1.26, 29.7], [-8.24, 7.89, 29.08], [-8.58, 3.3, 28.9], [-11.38, 4.12, 28.57], [-12.16, 1.29, 28.2], [-10.44, 7.09, 27.87], [-7.76, 6.25, 27.33], [-9.92, 2.26, 27.34], [-7.52, 8.65, 26.72], [-14.53, 1.23, 26.43], [-5.2, 8.06, 26.28], [-12.33, 0.2, 26.0], [-11.82, 2.83, 25.78], [-9.04, 6.85, 25.1], [-11.87, 7.56, 36.59], [-12.6, 5.11, 36.66], [-2.07, 7.06, 36.31], [-10.26, 4.69, 35.87], [0.16, 6.09, 35.82], [1.17, 8.16, 35.07], [-0.91, 4.04, 35.01], [-13.16, 3.23, 34.74], [-12.33, 6.07, 34.25], [-13.98, 0.16, 33.82], [-1.84, 1.09, 33.49], [0.34, 5.14, 33.37], [0.56, 7.44, 32.71], [-9.85, 5.98, 32.65], [-1.86, 7.83, 32.16], [-12.0, 7.17, 31.97], [-12.75, 4.58, 31.61], [-0.64, 0.73, 31.21], [-0.99, 5.61, 30.79], [-0.25, 8.18, 30.42], [-10.85, 5.93, 30.27], [-2.67, 8.45, 29.73], [1.86, 7.03, 29.68], [0.82, 4.98, 29.0], [-14.41, 0.35, 28.9], [-2.25, 1.14, 28.56], [-0.57, 7.07, 28.11], [-1.4, 4.18, 27.77], [-13.64, 3.33, 27.39], [1.66, 7.96, 27.26], [1.51, 5.62, 26.44], [-3.05, 7.02, 26.47], [-10.99, 5.24, 26.06], [-0.91, 5.89, 25.89], [-0.21, 8.45, 25.5], [0.02, 3.65, 25.16], [-2.75, 4.65, 36.59], [-3.48, 2.21, 36.66], [-7.87, 4.16, 36.31], [-1.14, 1.78, 35.87], [-5.64, 3.18, 35.82], [-4.64, 5.25, 35.07], [-6.71, 1.13, 35.01], [-4.04, 0.33, 34.74], [-3.21, 3.16, 34.25], [-2.38, 5.97, 33.82], [-5.16, 6.9, 33.49], [-5.46, 2.24, 33.37], [-5.25, 4.53, 32.71], [-0.73, 3.08, 32.65], [-7.67, 4.92, 32.16], [-2.88, 4.27, 31.97], [-3.63, 1.67, 31.61], [-3.95, 6.54, 31.21], [-6.79, 2.7, 30.79], [-6.05, 5.27, 30.43], [-1.74, 3.0, 30.25], [-8.47, 5.57, 29.76], [-3.96, 4.11, 29.71], [-4.95, 2.06, 28.97], [-2.81, 6.15, 28.91], [-5.54, 6.95, 28.61], [-6.35, 4.17, 28.14], [-7.15, 1.32, 27.77], [-4.51, 0.39, 27.29], [-4.13, 5.01, 27.33], [-4.2, 2.71, 26.48], [-8.8, 4.23, 26.33], [-1.8, 2.21, 26.24], [-6.58, 3.11, 25.85], [-5.92, 5.69, 25.52], [-5.9, 0.76, 24.94]], "relaxed_positions_A": [[-8.73, 3.01, 6.54], [-9.53, 1.85, 7.55], [-9.0, 0.05, 7.34], [-7.23, 7.38, 8.37], [-11.2, 5.82, 8.25], [-7.58, 3.89, 8.27], [-5.93, 2.27, 8.78], [-7.52, 0.67, 9.03], [-8.8, 7.5, 9.26], [-9.96, 5.95, 9.73], [-8.95, 4.37, 10.03], [-9.98, 2.75, 10.4], [-8.72, 1.32, 10.83], [-7.46, 8.13, 10.96], [-10.93, 6.48, 11.34], [-7.48, 4.86, 11.66], [-6.23, 3.0, 11.86], [-7.46, 1.57, 12.3], [-8.97, 8.64, 12.62], [-9.95, 6.99, 12.94], [-8.71, 5.57, 13.4], [-9.95, 3.69, 13.58], [-8.44, 2.05, 13.9], [-9.95, 0.4, 14.23], [-11.19, 7.25, 14.41], [-7.46, 5.82, 14.87], [-6.48, 4.18, 15.19], [-7.46, 2.53, 15.51], [-6.22, 1.11, 15.97], [-9.95, 7.95, 16.15], [-8.44, 6.31, 16.48], [-9.95, 4.66, 16.8], [-8.71, 2.79, 16.98], [-9.95, 1.37, 17.44], [-11.46, 8.43, 17.76], [-7.46, 6.79, 18.08], [-11.19, 5.37, 18.54], [-7.46, 3.49, 18.73], [-5.93, 1.88, 19.04], [-7.39, 0.2, 19.27], [-8.72, 7.07, 19.54], [-9.95, 5.67, 20.0], [-8.95, 4.02, 20.38], [-9.92, 2.36, 20.66], [-8.69, 0.92, 20.94], [-7.48, 7.82, 21.28], [-10.97, 6.14, 21.61], [-7.45, 4.43, 21.98], [-6.18, 2.56, 22.09], [-7.48, 1.12, 22.4], [-9.01, 8.23, 22.84], [-10.3, 6.9, 23.17], [-7.91, 4.79, 24.16], [-9.83, 3.3, 24.16], [-8.33, 1.37, 24.03], [-6.44, 7.85, 24.34], [-3.76, 3.01, 6.54], [-4.56, 1.85, 7.55], [-4.02, 0.05, 7.34], [-2.25, 7.38, 8.37], [-6.23, 5.82, 8.25], [-2.6, 3.89, 8.27], [-0.95, 2.27, 8.78], [-2.55, 0.67, 9.03], [-3.83, 7.5, 9.26], [-4.99, 5.95, 9.73], [-3.97, 4.37, 10.03], [-5.0, 2.75, 10.4], [-3.74, 1.32, 10.83], [-2.48, 8.13, 10.96], [-5.96, 6.48, 11.34], [-2.5, 4.86, 11.66], [-1.25, 3.0, 11.86], [-2.49, 1.57, 12.3], [-3.99, 8.64, 12.62], [-4.97, 6.99, 12.94], [-3.73, 5.57, 13.4], [-4.97, 3.69, 13.58], [-3.47, 2.05, 13.9], [-4.97, 0.4, 14.23], [-6.22, 7.25, 14.41], [-2.49, 5.82, 14.87], [-1.51, 4.18, 15.19], [-2.49, 2.53, 15.51], [-1.24, 1.11, 15.97], [-4.97, 7.95, 16.15], [-3.47, 6.31, 16.48], [-4.97, 4.66, 16.8], [-3.73, 2.79, 16.98], [-4.97, 1.37, 17.44], [-6.48, 8.43, 17.76], [-2.49, 6.79, 18.08], [-6.22, 5.37, 18.54], [-2.49, 3.49, 18.73], [-0.99, 1.85, 19.04], [-2.46, 0.18, 19.33], [-3.72, 7.05, 19.56], [-5.0, 5.63, 20.02], [-3.96, 4.01, 20.38], [-4.93, 2.35, 20.65], [-3.71, 0.88, 21.04], [-2.43, 7.7, 21.31], [-6.02, 6.14, 21.58], [-2.64, 4.59, 22.2], [-1.38, 2.63, 22.13], [-2.59, 1.13, 22.56], [-3.96, 8.21, 22.8], [-5.12, 6.7, 23.16], [-3.94, 5.42, 23.94], [-5.08, 3.34, 24.04], [-3.68, 1.47, 24.14], [-1.89, 6.92, 24.1], [-13.71, 3.01, 6.54], [0.41, 1.85, 7.55], [-13.97, 0.05, 7.34], [-12.2, 7.38, 8.37], [-1.26, 5.82, 8.25], [-12.55, 3.89, 8.27], [-10.9, 2.27, 8.78], [-12.49, 0.67, 9.03], [1.14, 7.5, 9.26], [-0.01, 5.95, 9.73], [1.0, 4.37, 10.03], [-0.03, 2.75, 10.4], [-13.69, 1.32, 10.83], [-12.43, 8.13, 10.96], [-0.98, 6.48, 11.34], [-12.45, 4.86, 11.66], [-11.2, 3.0, 11.86], [-12.44, 1.57, 12.3], [0.98, 8.64, 12.62], [0.0, 6.99, 12.94], [1.24, 5.57, 13.4], [0.0, 3.69, 13.58], [-13.42, 2.05, 13.9], [0.0, 0.4, 14.23], [-1.24, 7.25, 14.41], [-12.44, 5.82, 14.87], [-11.46, 4.18, 15.19], [-12.44, 2.53, 15.51], [-11.19, 1.11, 15.97], [0.0, 7.95, 16.15], [1.51, 6.31, 16.48], [0.0, 4.66, 16.8], [-13.68, 2.79, 16.98], [0.0, 1.37, 17.44], [-1.51, 8.43, 17.76], [-12.44, 6.79, 18.08], [-1.24, 5.37, 18.54], [-12.44, 3.49, 18.73], [-10.93, 1.88, 19.06], [-12.45, 0.23, 19.37], [1.26, 7.05, 19.59], [-0.0, 5.64, 20.0], [0.99, 3.98, 20.37], [-0.04, 2.33, 20.66], [-13.67, 0.94, 21.12], [-12.45, 7.81, 21.41], [-0.95, 6.1, 21.64], [-12.32, 4.5, 22.09], [-11.09, 2.62, 22.23], [-12.41, 1.22, 22.6], [0.98, 8.34, 23.05], [0.01, 6.7, 23.2], [1.29, 5.42, 23.85], [0.54, 3.54, 22.77], [-13.36, 1.86, 24.19], [-11.46, 7.24, 25.09], [-8.54, 1.65, 36.63], [-6.78, 7.93, 36.69], [-13.66, 1.16, 36.35], [-4.44, 7.5, 35.91], [-11.43, 0.19, 35.85], [-10.43, 2.25, 35.11], [-10.02, 6.85, 35.05], [-7.34, 6.04, 34.78], [-9.0, 0.17, 34.28], [-8.17, 2.98, 33.86], [-10.95, 3.9, 33.52], [-8.77, 7.96, 33.41], [-11.04, 1.53, 32.74], [-6.52, 0.08, 32.68], [-13.46, 1.92, 32.2], [-8.67, 1.27, 32.0], [-6.94, 7.39, 31.65], [-9.75, 3.55, 31.24], [-10.1, 8.42, 30.83], [-11.85, 2.31, 30.46], [-7.53, 0.04, 30.29], [0.65, 2.56, 29.79], [-9.74, 1.16, 29.74], [-8.27, 7.8, 29.08], [-8.56, 3.19, 28.97], [-11.37, 4.02, 28.55], [-12.15, 1.18, 28.2], [-10.5, 6.98, 27.79], [-7.76, 6.19, 27.38], [-9.86, 2.15, 27.39], [-7.52, 8.57, 26.72], [-14.48, 1.1, 26.43], [-5.18, 8.0, 26.32], [-12.3, 0.06, 25.96], [-11.78, 2.71, 25.84], [-8.95, 6.73, 24.95], [-11.86, 7.46, 36.63], [-12.59, 5.02, 36.69], [-2.06, 6.97, 36.35], [-10.24, 4.6, 35.91], [0.18, 6.0, 35.85], [1.18, 8.06, 35.11], [-0.9, 3.95, 35.05], [-13.15, 3.14, 34.78], [-12.32, 5.98, 34.28], [-13.97, 0.07, 33.86], [-1.83, 1.0, 33.52], [0.35, 5.05, 33.41], [0.57, 7.34, 32.74], [-9.83, 5.89, 32.68], [-1.85, 7.74, 32.2], [-11.99, 7.08, 32.0], [-12.74, 4.49, 31.65], [-0.63, 0.64, 31.24], [-0.98, 5.52, 30.83], [-0.24, 8.09, 30.44], [-10.85, 5.83, 30.28], [-2.66, 8.39, 29.76], [1.87, 6.94, 29.7], [0.84, 4.89, 29.03], [-14.4, 0.25, 28.92], [-2.23, 1.04, 28.56], [-0.55, 7.0, 28.12], [-1.4, 4.11, 27.79], [-13.65, 3.24, 27.42], [1.73, 7.84, 27.27], [1.58, 5.53, 26.46], [-3.03, 6.93, 26.48], [-10.94, 5.09, 25.97], [-0.86, 5.84, 25.88], [-0.21, 8.44, 25.59], [0.04, 3.59, 25.18], [-2.74, 4.56, 36.63], [-3.47, 2.12, 36.69], [-7.86, 4.07, 36.35], [-1.13, 1.69, 35.91], [-5.63, 3.09, 35.85], [-4.62, 5.16, 35.11], [-6.7, 1.04, 35.05], [-4.03, 0.23, 34.78], [-3.2, 3.07, 34.28], [-2.37, 5.88, 33.86], [-5.15, 6.81, 33.52], [-5.45, 2.15, 33.41], [-5.23, 4.44, 32.74], [-0.71, 2.98, 32.68], [-7.66, 4.83, 32.2], [-2.87, 4.17, 32.0], [-3.62, 1.58, 31.65], [-3.94, 6.45, 31.24], [-6.78, 2.61, 30.83], [-6.05, 5.19, 30.47], [-1.74, 2.92, 30.27], [-8.46, 5.48, 29.76], [-3.95, 4.05, 29.75], [-4.92, 1.99, 28.99], [-2.79, 6.09, 28.95], [-5.52, 6.88, 28.63], [-6.35, 4.1, 28.17], [-7.15, 1.25, 27.81], [-4.53, 0.34, 27.32], [-4.12, 4.95, 27.41], [-4.11, 2.68, 26.49], [-8.74, 4.12, 26.46], [-1.72, 2.13, 26.27], [-6.52, 2.96, 25.93], [-5.93, 5.62, 25.54], [-5.93, 0.71, 24.96]], "largest_force_eV_per_A": 0.055}, "notes_on_the_results": {"warnings": ["The joined cell has rearranged, moving an atom of Cu in CuBS₂ by 1.9 Å, and another search could end elsewhere.", "The crystals have begun to react or mix, and the values include that. These atoms have lost at least half of their shortest bonds to their own crystal, and are bonded to the other: 1 S of CuBS₂ (from B to Ti) and 2 Cu of CuBS₂ (from S to Si)."]}, "run_times": ["structure search with the learned potential PET-MAD and D3 (276 atoms): 1,393 s on 16 vCPUs (AMD EPYC).", "r²SCAN+rVV10 potentials and edges of a bulk crystal in our DFT code (8 atoms): 5 s on 16 vCPUs (AMD EPYC).", "HSE06 band edges of a bulk crystal in our DFT code (8 atoms): 9 s on 16 vCPUs (AMD EPYC).", "r²SCAN+rVV10 relaxation of a slab in our DFT code, 7 runs (108 to 276 atoms): 150 to 2,778 s each on 16 vCPUs (Intel Xeon).", "r²SCAN+rVV10 single point of a slab in our DFT code, 3 runs (276 atoms): 368 to 540 s each on 60 vCPUs (Intel Xeon).", "r²SCAN+rVV10 single point of a slab in our DFT code, 4 runs (108 to 168 atoms): 103 to 323 s each on 16 vCPUs (Intel Xeon)."]}